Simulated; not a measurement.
{"property": "wetting of a surface by a metal: the energies of its first pseudomorphic layers", "metal": "Zr", "substrate": "bare cubic TaN(100)", "series": ["Whole layers on bare cubic TaN(100), by the metal", "Whole layers of Zr, by the substrate"], "slab": "The slab was cut from the bulk crystal, with 3 atomic layers. The lowest is held at the bulk's places. Its cell has 6 atoms. Real cubic TaN has vacancies. A wider cell of this perfect, thin slab distorts, and gains about 0.17 eV for each top Ta, which this cell can't. It's soft, so the methods can differ widely on it. ", "method": "Plane-wave PAW DFT, with a dipole correction, a 15×15 k-mesh and 0.15 eV of Gaussian smearing, from which the energies are extrapolated to none. r²SCAN+rVV10 (cutoff 510 eV) chose the structures. PBEsol (510 eV), rev-vdW-DF2 (510 eV) and RPBE (510 eV) relaxed those again wherever they give a value, with no wider search. All are on r²SCAN+rVV10's lattice. In the DFT code each final energy had a search for lower electronic states with collinear spins, which doesn't try every magnetic order. There is no spin–orbit, zero-point or thermal term, and no vibrations were calculated. The free atom is in each method's lowest state, which needn't be the real atom's.", "search": "Each layer has one atom in the face's smallest cell. It was relaxed from several symmetric places on each of the lowest stacks so far. Each method then relaxed the best again from a shifted start with no symmetry, while the other places may be saddles. Each unslid stack that led in a method was also begun with the slab's free planes slid, with and without the buckling that goes with that, and the other methods also began from the lowest unslid stack. The face's smallest cell allows nothing with a longer period, such as a slightly denser or looser layer, a dislocation, a ripple, or an alloy or antiferromagnetic order within a layer, any of which could lie lower. The clean face is unreconstructed too, which favours wetting where the real one reconstructs.", "definitions": "A layer's energy is the best stack's with it less the best without it, for each atom, over the unstrained bulk metal. If the first is negative, a whole layer is lower than large islands on this bare surface, so the metal wets it in equilibrium. If it's positive, this pseudomorphic layer alone doesn't wet.", "known_errors": "This method missed our own mark against measurements. In r²SCAN+rVV10 the first layer's sign gave the observed growth in 29 of 35 pairs, and wrongly said 'wets' in 1 and 'does not wet' in 5, while guessing that metals alone are wetted gets 29. Most of the latter misses are cobalt's. Real growth needn't be in equilibrium, and no nitride or carbide was among those pairs. On twelve of their own faces, metals' layers, which should be zero, were within 0.04 eV of it (about 1% of their cohesive energies). The smallest cell can hold a layer that isn't stable. ", "doubts": ["Some of these results are doubtful; see the notes after them."], "layers'_energies_over_the_bulk_metal_eV": {"layer 1": {"r²SCAN+rVV10": -0.73, "PBEsol": -0.56, "rev-vdW-DF2": -0.55, "RPBE": -0.4}, "layer 2": {"r²SCAN+rVV10": 0.25, "PBEsol": 0.21, "rev-vdW-DF2": 0.21, "RPBE": 0.25}, "layer 3": {"r²SCAN+rVV10": -0.13, "PBEsol": -0.15, "rev-vdW-DF2": -0.15, "RPBE": -0.15}}, "agreement_on_the_sign": {"layer 1": "all 4 methods agree", "layer 2": "all 4 methods agree", "layer 3": "all 4 methods agree"}, "first_layer's_change_of_the_surface_energy_J_per_m2": {"r²SCAN+rVV10": -1.21, "PBEsol": -0.93, "rev-vdW-DF2": -0.92, "RPBE": -0.67}, "first_layer's_binding_against_free_atoms_eV": {"r²SCAN+rVV10": 6.68, "PBEsol": 7.35, "rev-vdW-DF2": 6.9, "RPBE": 6.06}, "free_atom's_unpaired_electrons": {"r²SCAN+rVV10": 4.0, "PBEsol": 4.0, "rev-vdW-DF2": 2.0, "RPBE": 2.0}, "bulk_metal_cohesive_energy_eV": {"r²SCAN+rVV10": 5.96, "PBEsol": 6.79, "rev-vdW-DF2": 6.35, "RPBE": 5.66}, "in_r²SCAN+rVV10": {"surface_cell_ang": [[3.102, 0.0], [0.0, 3.102]], "bulk_metal": "hcp, with a = 3.234 Å and c = 5.139 Å", "principal_strains_of_the_layers_percent": {"against fcc (100) at the same volume per atom": [-3.2, -3.2]}, "clean_slab": {"work_function_eV": 3.38}, "with 1 layer": {"neighbours_beneath_from_the_first_layer_up": ["1 N at 2.36 Å, and straight above N at a depth of 2.36 Å"], "bader_charges_from_the_first_layer_up_e": [0.57], "Hirshfeld_moments_from_the_first_layer_up_muB": [-0.38], "top_layer's_d_band_centre_within_-10_to_8_eV_of_the_Fermi_level_eV": 1.39, "work_function_eV": 4.12, "atoms_ang": ["Ta 0.000 0.000 2.000", "N 1.551 1.551 2.000", "N 0.392 0.392 4.392", "Ta 1.932 1.932 4.093", "Ta 0.355 0.355 6.633", "N 1.924 1.924 6.361", "Zr 1.956 1.956 8.718"]}, "with 2 layers": {"neighbours_beneath_from_the_first_layer_up": ["1 N at 2.48 Å, and straight above N at a depth of 2.48 Å", "1 Zr at 3.13 Å and 3 Zr at 3.14 Å, and straight above Ta at a depth of 4.41 Å"], "bader_charges_from_the_first_layer_up_e": [0.82, -0.23], "Hirshfeld_moments_from_the_first_layer_up_muB": [0.04, -0.63], "top_layer's_d_band_centre_within_-10_to_8_eV_of_the_Fermi_level_eV": 1.57, "work_function_eV": 4.11, "atoms_ang": ["Ta 0.000 0.000 2.000", "N 1.551 1.551 2.000", "N 0.398 0.398 4.420", "Ta 1.938 1.938 4.111", "Ta 0.359 0.359 6.662", "N 1.925 1.925 6.350", "Zr 1.935 1.935 8.829", "Zr 3.485 3.485 11.069"]}, "with 3 layers": {"neighbours_beneath_from_the_first_layer_up": ["1 N at 2.43 Å, and straight above N at a depth of 2.43 Å", "4 Zr at 3.48 Å, and straight above Ta at a depth of 4.84 Å", "4 Zr at 3.08 Å, and straight above Zr at a depth of 4.87 Å"], "Hirshfeld_moments_from_the_first_layer_up_muB": [0.17, 0.18, -0.48], "top_layer's_d_band_centre_within_-10_to_8_eV_of_the_Fermi_level_eV": 1.43, "work_function_eV": 3.98, "atoms_ang": ["Ta 0.000 0.000 2.000", "N 1.551 1.551 2.000", "N 0.395 0.395 4.400", "Ta 1.936 1.936 4.097", "Ta 0.352 0.352 6.647", "N 1.923 1.923 6.356", "Zr 1.941 1.941 8.787", "Zr 3.494 3.494 11.492", "Zr 5.044 5.044 13.659"]}}, "notes_on_the_results": {"doubts": ["With the stack of 1, a layer moved from r²SCAN+rVV10's structure by 0.5 Å in PBEsol and 0.5 Å in rev-vdW-DF2, so that energy is of another structure, which also affects any that is counted from it.", "With the stack of 2, a layer moved from r²SCAN+rVV10's structure by 0.6 Å in PBEsol and 0.5 Å in rev-vdW-DF2, so that energy is of another structure, which also affects any that is counted from it.", "With the stack of 3, a layer moved from r²SCAN+rVV10's structure by 0.5 Å in PBEsol, 0.5 Å in rev-vdW-DF2 and 0.5 Å in RPBE, so that energy is of another structure, which also affects any that is counted from it.", "Under the stack of 1 an atom of the substrate moved by 0.6 Å in r²SCAN+rVV10 and 0.8 Å in RPBE, so the energy there includes a change of the substrate itself.", "Under the stack of 2 an atom of the substrate moved by 0.7 Å in r²SCAN+rVV10 and 0.8 Å in RPBE, so the energy there includes a change of the substrate itself.", "Under the stack of 3 an atom of the substrate moved by 0.6 Å in r²SCAN+rVV10, so the energy there includes a change of the substrate itself."]}, "run_times": ["r²SCAN+rVV10 relaxation of a clean slab (6 atoms): 105 s on 16 vCPUs (AMD EPYC).", "r²SCAN+rVV10 relaxation of whole layers, with the search for lower states, in the DFT code, 26 runs (7 to 9 atoms): 165 to 1,287 s each on 8 vCPUs (AMD EPYC, Intel Xeon).", "r²SCAN+rVV10 relaxation of whole layers from a shifted start, with no symmetry, in the DFT code, 7 runs (7 to 9 atoms): 224 to 863 s each on 8 vCPUs (Intel Xeon).", "PBEsol relaxation of a clean slab, 2 runs (6 atoms): 7 to 44 s each on 16 vCPUs (AMD EPYC).", "PBEsol relaxation of whole layers, with the search for lower states, in the DFT code, 16 runs (7 to 9 atoms): 61 to 562 s each on 8 vCPUs (AMD EPYC, Intel Xeon).", "PBEsol relaxation of whole layers from a shifted start, with no symmetry, in the DFT code, 5 runs (7 to 9 atoms): 104 to 328 s each on 8 vCPUs (AMD EPYC, Intel Xeon).", "rev-vdW-DF2 relaxation of a clean slab, 2 runs (6 atoms): 9 to 40 s each on 16 vCPUs (AMD EPYC).", "rev-vdW-DF2 relaxation of whole layers, with the search for lower states, in the DFT code, 18 runs (7 to 9 atoms): 105 to 908 s each on 8 vCPUs (AMD EPYC, Intel Xeon).", "rev-vdW-DF2 relaxation of whole layers from a shifted start, with no symmetry, in the DFT code, 6 runs (7 to 9 atoms): 56 to 336 s each on 8 vCPUs (AMD EPYC, Intel Xeon).", "RPBE relaxation of a clean slab, 2 runs (6 atoms): 10 to 50 s each on 16 vCPUs (AMD EPYC).", "RPBE relaxation of whole layers, with the search for lower states, in the DFT code, 10 runs (7 to 9 atoms): 75 to 1,243 s each on 8 vCPUs (AMD EPYC, Intel Xeon).", "RPBE relaxation of whole layers from a shifted start, with no symmetry, in the DFT code, 5 runs (7 to 9 atoms): 89 to 221 s each on 8 vCPUs (AMD EPYC, Intel Xeon).", "PBEsol relaxation of whole layers, with the search for lower states, in the DFT code, 2 runs (9 atoms): 53 to 115 s each on 16 vCPUs (AMD EPYC, Intel Xeon).", "PBEsol relaxation of whole layers from a shifted start, with no symmetry, in the DFT code (9 atoms): 59 s on 16 vCPUs (Intel Xeon).", "RPBE relaxation of whole layers, with the search for lower states, in the DFT code, 2 runs (9 atoms): 208 to 386 s each on 16 vCPUs (Intel Xeon).", "RPBE relaxation of whole layers from a shifted start, with no symmetry, in the DFT code (9 atoms): 256 s on 16 vCPUs (AMD EPYC).", "r²SCAN+rVV10 single point of a clean slab, with the search for lower states, in the DFT code (6 atoms): 117 s on 16 vCPUs (AMD EPYC).", "r²SCAN+rVV10 states of a free atom in the DFT code (1 atoms): 112 s on 8 vCPUs (AMD EPYC).", "r²SCAN+rVV10 relaxation of a bulk metal in the DFT code (2 atoms): 18 s on 8 vCPUs (AMD EPYC).", "PBEsol single point of a clean slab, with the search for lower states, in the DFT code (6 atoms): 31 s on 16 vCPUs (AMD EPYC).", "PBEsol states of a free atom in the DFT code (1 atoms): 55 s on 8 vCPUs (AMD EPYC).", "PBEsol relaxation of a bulk metal in the DFT code (2 atoms): 13 s on 8 vCPUs (AMD EPYC).", "rev-vdW-DF2 single point of a clean slab, with the search for lower states, in the DFT code (6 atoms): 46 s on 16 vCPUs (AMD EPYC).", "rev-vdW-DF2 states of a free atom in the DFT code (1 atoms): 83 s on 8 vCPUs (AMD EPYC).", "rev-vdW-DF2 relaxation of a bulk metal in the DFT code (2 atoms): 14 s on 8 vCPUs (AMD EPYC).", "RPBE single point of a clean slab, with the search for lower states, in the DFT code (6 atoms): 33 s on 16 vCPUs (AMD EPYC).", "RPBE states of a free atom in the DFT code (1 atoms): 33 s on 8 vCPUs (AMD EPYC).", "RPBE relaxation of a bulk metal in the DFT code (2 atoms): 13 s on 8 vCPUs (AMD EPYC)."]}